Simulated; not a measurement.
{"formula": "Ba2Pt9Al16", "space_group": "Immm", "property": "orbital make-up of the electronic states", "method": {"name": "r²SCAN, with Löwdin's projections of the states", "program": "our DFT code", "known_error": "In our tests on 61 crystals, our DFT code and VASP agreed within 0.05 eV on a centre and 1 point on a share nine times in ten, but another choice of orbitals often changes a share by 10 to 60% of itself, and typically moves a centre by 0.1 eV, or by 0.3 for an early metal's d and 0.7 for a metal's p."}, "notes": ["Our DFT code projects the states on free atoms' orbitals, made orthogonal by Löwdin's method, and our own script averages over energy, so counts and shares are approximate.", "A shell's centre is the mean energy of the middle 80% of its filled states, over all its element's atoms, and its marks are the means around their 10% and 90% points. Its count includes its share of the bonds, so a formally empty shell has one too.", "Energies are from the Fermi level, and states are counted down to −12 eV, or −17 for Ba 5p and Al 3p. A shell may have gaps between its marks, so its centre is a mean and needn't be a level. Weight in a distant band can pull a mark far out, and the centre too.", "Densities of states are of both spins, and are converged to about 5%, except beside narrow peaks and in dips. Those at the Fermi level are averaged over about 0.1 eV, so beside a steep edge they take in its tail.", "The rest of the states lies in shells that aren't named, such as most elements' outer s, or in no orbital, as between the atoms. Most metals' empty p shells aren't projected on, so their neighbours' counts and shares take in part of that weight.", "The empty d shell of Ba is projected on for the shares, and not for the counts.", "The d shell of Ba is wide enough to take in part of the neighbours' states, so its weight at the Fermi level can be too high.", "These states are calculated without spin–orbit coupling, which would split Ba 5p and Pt 5d."], "values": {"filled_shells": {"Ba 5p": {"electrons_per_atom": 5.9, "centre_eV": -13.07, "lower_mark_eV": -13.2, "upper_mark_eV": -10.8}, "Pt 5d": {"electrons_per_atom": 9.0, "centre_eV": -4.23, "lower_mark_eV": -5.9, "upper_mark_eV": -2.5}, "Al 3p": {"electrons_per_atom": 2.2, "centre_eV": -3.94, "lower_mark_eV": -8.3, "upper_mark_eV": -0.6}}, "states_at_the_fermi_level_per_eV_per_atom": 0.36, "mean_states_per_eV_per_atom_in_ranges_from_the_fermi_level": {"−1.5 to 0 eV": 0.39, "−0.3 to 0 eV": 0.36, "0 to 0.3 eV": 0.3, "0 to 1.5 eV": 0.25}, "shares_at_the_fermi_level_percent": {"Al 3p": 54, "Pt 5d": 18, "Ba 5d": 11, "the rest": 17}, "states_at_the_fermi_level_per_eV_per_atom_of_its_element": {"Ba 5d": 0.54, "Pt 5d": 0.2, "Al 3p": 0.32}}, "structure": {"cell": {"a": 4.183, "b": 12.17, "c": 18.536}, "sites": [["Ba", "4i", 0, 0, 0.2281], ["Pt", "2a", 0, 0, 0], ["Pt", "4h", 0, 0.2467, 0.5], ["Pt", "4j", 0.5, 0, 0.3822], ["Pt", "8l", 0, 0.3065, 0.343], ["Al", "4g", 0, 0.385, 0], ["Al", "4j", 0.5, 0, 0.0832], ["Al", "8l", 0, 0.1165, 0.3942], ["Al", "8l", 0, 0.1716, 0.0773], ["Al", "8l", 0, 0.3021, 0.2043]], "relaxed_in": "r²SCAN", "starting_structure": "a guess, made by putting other elements into another crystal's structure, and relaxing or resizing it with learned potentials"}, "ground_state": {"method": "r²SCAN", "program": "our DFT code", "energy_above_hull_meV_per_atom": 8, "magnetic_order": "none"}, "notes_on_the_results": {"notes": ["Within 1.5 eV of the Fermi level the density of states, per eV and atom and averaged over about 0.1 eV, is highest (0.44) at −0.95 eV. Within 1.5 eV of the Fermi level it is lowest (0.15) at the upper end of that range."]}, "run_times": {"this_property": ["Our DFT code, r²SCAN single point with density of states, 2 runs (27 atoms, 9×9×9 k-mesh, 17×17×17 k-mesh for the density of states): 5.5 to 6.0 min each on 16 vCPUs (AMD EPYC).", "Of these, the runs added for the analysis of the shells (methods run: r²SCAN) used 96 vCPU-minutes.", "Of these, the runs added for the analysis of the Fermi level (methods run: r²SCAN) used 89 vCPU-minutes.", "A calculation may also rest on runs that weren't added for it."]}}